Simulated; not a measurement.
{"series": "Adsorption of AlMe2Cl on hexagonal La₂O₃(0001)", "what_changes": "how the surface is ended", "about": "These values are gathered from the members' own records, and the series may have further members that aren't given here. A pair of members is compared in the methods that have both. The methods disagree on it if two put it in opposite orders, each by more than any stated margin, and it's otherwise too close to tell if one is within that margin. Signs are counted likewise. A percentage is null where the mean size is within the margin. Agreement between methods doesn't show that they're right.", "quantities": [{"quantity": "adsorption energy, in eV", "methods_and_checks": ["Plane-wave PAW DFT, with one adsorbate in a periodic slab's cell. A learned potential proposed the poses, r²SCAN+rVV10 relaxed the best, and the other functionals took its lowest structure, which they relaxed again on metals and left as it was elsewhere, so another form may be lower in them. Each value is for the lowest structure found in which the adsorbate stays whole, counted from the clean slab and the free adsorbate, and is negative for binding. A member that reacted in every start, or in effect in its lowest structure, is missing. Reactions weren't searched for and no barrier was calculated, so a member with no remark on a lower product may be only metastable too. Members can also differ in their cell, as each one's coverage shows, and unlike surfaces in their slab's thickness and in how fully they're ended."], "members": [{"member": "bare hexagonal La₂O₃(0001)", "note": "0.8 per nm²; Al bonded to the surface's O at 1.79 Å; counted from the monomer, though its vapour can be largely dimers; its class is unchecked against measurements", "r²SCAN+rVV10": -2.87, "rev-vdW-DF2": -2.46, "RPBE-D3": -2.26, "HSE06-D3": -3.17, "ωB97M-V": -2.9}, {"member": "fluorinated hexagonal La₂O₃(0001), with 15.0 F per nm²", "note": "0.8 per nm²; Cl bonded to the surface's La at 2.93 Å; counted from a metastable form of the clean slab; counted from the monomer, though its vapour can be largely dimers; its class is unchecked against measurements", "r²SCAN+rVV10": -1.76, "rev-vdW-DF2": -1.46, "RPBE-D3": -1.3, "HSE06-D3": -1.84, "ωB97M-V": -1.75}, {"member": "hydroxylated hexagonal La₂O₃(0001), with 10.0 OH per nm²", "note": "0.8 per nm²; Al bonded to the surface's O at 1.80 Å, hydrogen-bonded; counted from a metastable form of the clean slab; counted from the monomer, though its vapour can be largely dimers; its class is unchecked against measurements", "r²SCAN+rVV10": -2.82, "rev-vdW-DF2": -2.51, "RPBE-D3": -2.5, "HSE06-D3": -3.02, "ωB97M-V": -2.8}], "agreement": {"margin": 0.05, "all methods": {"on_each_member's_sign": {"agree": 3, "disagree": 0}, "on_each_pair's_order": {"agree": 2, "disagree": 1}}, "rev-vdW-DF2 against r²SCAN+rVV10": {"on_each_member's_sign": {"agree": 3, "disagree": 0}, "on_each_pair's_order": {"agree": 2, "disagree": 0, "too_close_to_tell": 1}, "mean_difference": 0.34, "mean_absolute_difference_as_percent_of_the_mean_size": 13.7, "mean_absolute_difference_in_changes_between_members_as_percent_of_their_mean_size": 9.9}, "RPBE-D3 against r²SCAN+rVV10": {"on_each_member's_sign": {"agree": 3, "disagree": 0}, "on_each_pair's_order": {"agree": 2, "disagree": 0, "too_close_to_tell": 1}, "mean_difference": 0.463, "mean_absolute_difference_as_percent_of_the_mean_size": 18.7, "mean_absolute_difference_in_changes_between_members_as_percent_of_their_mean_size": 26.1}, "HSE06-D3 against r²SCAN+rVV10": {"on_each_member's_sign": {"agree": 3, "disagree": 0}, "on_each_pair's_order": {"agree": 2, "disagree": 0, "too_close_to_tell": 1}, "mean_difference": -0.193, "mean_absolute_difference_as_percent_of_the_mean_size": 7.8, "mean_absolute_difference_in_changes_between_members_as_percent_of_their_mean_size": 19.8}, "ωB97M-V against r²SCAN+rVV10": {"on_each_member's_sign": {"agree": 3, "disagree": 0}, "on_each_pair's_order": {"agree": 2, "disagree": 0, "too_close_to_tell": 1}, "mean_difference": 0.0, "mean_absolute_difference_as_percent_of_the_mean_size": 0.8, "mean_absolute_difference_in_changes_between_members_as_percent_of_their_mean_size": 4.5}}}]}